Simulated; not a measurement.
{"property": "segregation of a dopant, solute or vacancy to a planar fault", "host": "NiAl", "host_structure": "B2", "fault": "antiphase boundary on (1 1 0), with a shift of 1/2[1 -1 1]", "guest": "Pt on a site of Ni", "series": ["Guests on sites of Ni at the antiphase boundary on (1 1 0), with a shift of 1/2[1 -1 1] in B2 NiAl"], "definition": "A segregation energy is that of the cell with the guest at a site, less that with it at the reference, 11.2 Å from the fault's middle. A negative one means that the fault binds the guest. As the clean fault relaxed, its two sides moved 0.8 Å sideways from the ideal structure's.", "method": "r²SCAN, with plane waves and PAW, in a fixed periodic cell of 144 sites, in which the faults lie 24 Å apart and the guest 8.1 Å from its images. The learned potential PET-MAD, which knows no charge, relaxed 15 starts, with the guest or its neighbours pushed off each site. r²SCAN relaxed every atom, from each ideal site, keeping each start's symmetry. The plane waves faded out smoothly about a cutoff of 570 eV, with Gaussian smearing of 0.2 eV, and energies are taken to zero width. It was relaxed on 3×3×1 k-points, and its energy is on 9×8×2. The DFT code's search for lower electronic states ran on each final structure, on the coarser mesh, and included magnetic ones. PBEsol and RPBE repeated the main sites as single points on r²SCAN's structures, at 360 and 360 eV. The structures were scaled by 0.999 for PBEsol and 1.018 for RPBE, which brings the pure host to that functional's own volume. There is no spin–orbit coupling, and no vibration or temperature. Neighbours are listed out to 3.03 Å, or to 1.22 times the nearest one's distance if that is more.", "known_errors": "These segregation energies haven't been checked against measurements. Wider or longer cells, or denser k-meshes, moved the energies of ten substitutional solutes in nonmagnetic elemental metals by 0.005 eV (5%) on average, and at most by 0.02. Larger cells weren't tried in compounds. A search with three times the starts and no symmetry changed one of 13 cases drawn at random, none of them an interstitial, by over 0.01 eV. That was Ni in TiN, by 0.06, which can leave its site in several directions. A metal's expansion is an estimate, corrected by the finer mesh's stress and a guessed stiffness, and can differ by 0.05 Å from its relaxed structure's.", "segregation_energy_on_the_site_nearest_the_fault's_middle_eV": {"r2SCAN": -0.232, "PBEsol": -0.219, "RPBE": -0.201}, "agreement": "The methods agree on the sign. They span 0.031, or 14% of their mean size.", "sites": [{"height_ang": -1.04, "segregation_energy_eV": {"r2SCAN": -0.232, "PBEsol": -0.219, "RPBE": -0.201}, "r2SCAN": {"without_the_guest": {"neighbours_ang": "2 Al at 2.468, 2 Al at 2.477, 2 Al at 2.484, 1 Al at 2.497, 2 Ni at 2.673, 4 Ni at 2.864", "bader_charge_e": -1.8}, "neighbours_ang": "3 Al at 2.536, 2 Al at 2.542, 2 Al at 2.550, 2 Ni at 2.745, 2 Ni at 2.865, 1 Ni at 2.879, 1 Ni at 2.885", "move_off_the_site_ang": 0.01, "bader_charge_e": -2.9, "segregation_on_the_coarser_mesh_eV": -0.226}}, {"height_ang": -3.07, "segregation_energy_eV": {"r2SCAN": -0.007, "PBEsol": -0.006, "RPBE": -0.008}, "r2SCAN": {"without_the_guest": {"neighbours_ang": "2 Al at 2.449, 6 Al at 2.480, 1 Ni at 2.835, 4 Ni at 2.864, 1 Ni at 2.874", "bader_charge_e": -2.0}, "neighbours_ang": "2 Al at 2.534, 4 Al at 2.551, 2 Al at 2.559, 1 Ni at 2.835, 2 Ni at 2.858, 3 Ni at 2.866", "move_off_the_site_ang": 0.01, "bader_charge_e": -3.11, "segregation_on_the_coarser_mesh_eV": -0.002}}, {"height_ang": -5.08, "segregation_energy_eV": {"r2SCAN": 0.001}, "r2SCAN": {"without_the_guest": {"neighbours_ang": "2 Al at 2.476, 6 Al at 2.484, 1 Ni at 2.835, 2 Ni at 2.864, 3 Ni at 2.874", "bader_charge_e": -1.92}, "neighbours_ang": "2 Al at 2.550, 4 Al at 2.559, 2 Al at 2.564, 1 Ni at 2.837, 2 Ni at 2.855, 1 Ni at 2.872, 2 Ni at 2.877", "move_off_the_site_ang": 0.01, "bader_charge_e": -3.04, "segregation_on_the_coarser_mesh_eV": 0.003}}, {"height_ang": -9.14, "segregation_energy_eV": {"r2SCAN": -0.011}, "r2SCAN": {"without_the_guest": {"neighbours_ang": "8 Al at 2.481, 1 Ni at 2.856, 5 Ni at 2.864", "bader_charge_e": -1.93}, "neighbours_ang": "4 Al at 2.552, 4 Al at 2.561, 3 Ni at 2.857, 3 Ni at 2.865", "move_off_the_site_ang": 0.0, "bader_charge_e": -3.06, "segregation_on_the_coarser_mesh_eV": -0.008}}, {"height_ang": -11.16, "role": "the reference", "stands_at_eV": 0.0, "r2SCAN": {"without_the_guest": {"neighbours_ang": "8 Al at 2.480, 6 Ni at 2.864", "bader_charge_e": -1.94}, "neighbours_ang": "4 Al at 2.553, 4 Al at 2.559, 2 Ni at 2.855, 2 Ni at 2.865, 2 Ni at 2.869", "move_off_the_site_ang": 0.0, "bader_charge_e": -3.06}}], "relaxation_volume_at_the_reference_from_the_cell's_pressure_r2SCAN_ang3": 6.0, "clean_fault_r2SCAN": {"energy_mJ_per_m2": 550, "expansion_along_the_normal_ang": 0.09, "volume_for_each_site_ang3": 11.79}, "perfect_crystal_r2SCAN": {"space_group": "Pm-3m (221)", "unstrained_cell_to_which_the_indices_refer": {"a_ang": 2.864, "b_ang": 2.864, "c_ang": 2.864, "alpha": 90.0, "beta": 90.0, "gamma": 90.0}, "bulk_modulus_at_fixed_shape_and_sites_GPa": 176}, "structures_r2SCAN": {"about": "The atoms are those nearest the guest, in Å from it, with z along the fault's normal.", "cell_ang": [[0.0, 8.1, 0.0], [-8.592, 0.0, 0.0], [-1.432, -2.842, 24.389]], "at_a_height_of_-1.04_ang": ["Pt 0.000 0.000 0.000", "Al 0.001 1.258 2.200", "Al 1.467 0.004 -2.070", "Al -1.467 0.005 -2.070", "Al 1.468 -2.075 -0.034", "Al -1.470 -2.075 -0.034", "Al 1.471 2.083 -0.038", "Al -1.472 2.083 -0.038", "Ni 1.471 -0.810 2.171", "Ni -1.470 -0.810 2.172", "Ni -2.864 -0.002 -0.011", "Ni 2.865 -0.002 -0.010", "Ni 0.000 2.041 -2.031", "Ni -0.001 -2.039 -2.041", "Al 0.001 -2.817 2.169", "Al -2.862 1.235 2.167", "Al 2.864 1.235 2.167", "Ni 0.000 4.048 -0.006", "Ni 2.868 -2.023 -2.034", "Ni -2.869 -2.023 -2.034", "Ni -0.001 0.031 -4.059", "Ni 2.870 2.036 -2.038", "Ni -2.872 2.036 -2.038", "Ni -1.439 3.275 2.129", "Ni 1.439 3.276 2.129", "Al 0.001 -0.793 4.145", "Ni 1.439 1.232 4.159", "Ni -1.437 1.232 4.159", "Al -2.880 -2.820 2.170", "Al 2.882 -2.820 2.170"], "at_the_reference": ["Pt 0.000 0.000 0.000", "Al -1.476 -2.083 -0.002", "Al 1.476 -2.083 -0.002", "Al 1.476 2.083 -0.003", "Al -1.476 2.083 -0.002", "Al 1.474 -0.001 2.090", "Al -1.474 -0.001 2.090", "Al 1.475 0.001 -2.094", "Al -1.474 0.001 -2.094", "Ni 2.855 0.001 0.002", "Ni -2.855 0.001 0.001", "Ni 0.001 2.021 2.028", "Ni 0.001 -2.022 -2.032", "Ni 0.000 -2.027 2.029", "Ni 0.000 2.025 -2.033", "Ni 0.000 -4.050 0.000", "Ni 2.871 2.027 2.035", "Ni -2.871 2.027 2.036", "Ni 0.000 0.006 4.064", "Ni 2.872 -2.032 2.036", "Ni -2.871 -2.028 -2.041", "Ni -2.871 -2.032 2.036", "Ni 2.872 -2.028 -2.041", "Ni 2.871 2.031 -2.042", "Ni -2.870 2.030 -2.042", "Ni 0.000 0.004 -4.073"]}, "run_times": ["r²SCAN relaxation of the perfect crystal, in the DFT code (2 atoms): 16 s on 8 vCPUs (AMD EPYC).", "a search of a boundary's structures on the learned potential PET-MAD (24 atoms): 40 s on 16 vCPUs (AMD EPYC).", "r²SCAN relaxation of a fault, with single points of it and of the perfect crystal, in the DFT code (24 atoms): 543 s on 16 vCPUs (AMD EPYC).", "a search of a guest's sites and forms on the learned potential PET-MAD (144 atoms): 54 s on 16 vCPUs (AMD EPYC).", "r²SCAN runs of the wide cell without a guest, in the DFT code, 2 runs (144 atoms): 477 to 497 s each on 16 vCPUs (AMD EPYC).", "r²SCAN relaxation and single point of a guest at one site, in the DFT code, 5 runs (144 atoms): 960 to 2,759 s each on 32 vCPUs (AMD EPYC, Intel Xeon).", "PBEsol search for the perfect crystal's volume, in the DFT code (2 atoms): 5 s on 8 vCPUs (AMD EPYC).", "PBEsol single points on r²SCAN's structures, in the DFT code, 3 runs (144 atoms): 598 to 610 s each on 16 vCPUs (AMD EPYC, Intel Xeon).", "RPBE search for the perfect crystal's volume, in the DFT code (2 atoms): 7 s on 8 vCPUs (AMD EPYC).", "RPBE single points on r²SCAN's structures, in the DFT code, 3 runs (144 atoms): 437 to 759 s each on 16 vCPUs (AMD EPYC)."]}